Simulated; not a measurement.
{"formula": "LaPtAuSn2", "space_group": "P4/nmm", "property": "Bader charges", "method": {"name": "r²SCAN, with Bader's analysis of the density", "program": "our DFT code", "known_error": "In our tests on over 100 crystals, our DFT code's and VASP's mean charges of an element differed by 0.01 e in the median, and by about 0.3 e at most, in perchlorates, where our DFT code's match a calculation with all the electrons."}, "notes": ["Sites are numbered by element in the order of the structure's list, and are given only where an element's atoms differ by 0.05 e or more.", "A Bader charge is not an oxidation state: in a salt it's usually smaller, and in an alloy it also counts how the atoms share the space.", "Our own script averages the atoms' charges, and gives any maximum of the density on a bond between two like atoms of a non-metal or metalloid to those atoms.", "Electrons between the atoms, as in an electride, count as an atom's unless the density has a maximum there.", "The values leave out spin–orbit coupling."], "values": {"mean_charges_e": {"La": 1.62, "Pt": -1.51, "Au": -0.92, "Sn": 0.4}, "charges_of_unlike_sites_e": {"Sn1": 0.51, "Sn2": 0.3}, "mean_basin_volumes_Å3": {"La": 23.6, "Pt": 26.6, "Au": 25.1, "Sn": 20.9}}, "structure": {"origin_choice": 2, "cell": {"a": 4.649, "c": 10.838}, "sites": [["La", "2c", 0.25, 0.25, 0.2475], ["Pt", "2c", 0.25, 0.25, 0.6215], ["Au", "2a", 0.75, 0.25, 0], ["Sn", "2b", 0.75, 0.25, 0.5], ["Sn", "2c", 0.25, 0.25, 0.8618]], "relaxed_in": "r²SCAN", "starting_structure": "a guess, made by putting other elements into a known structure and scaling its cell"}, "ground_state": {"method": "r²SCAN", "program": "our DFT code", "energy_above_hull_meV_per_atom": 0, "magnetic_order": "none"}, "run_times": {"this_property": ["Our DFT code, r²SCAN single point with Bader charges (10 atoms, 384 k-points): 41 s on 4 vCPUs (Intel Xeon)."]}}